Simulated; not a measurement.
{"material": "P-4m2 HgCdTe₂(100) [zincblende (110)] on I4/mmm Ba₂ZrS₄(001)", "family": "junctions of semiconductors and insulators", "design": {"substrate": "Ba2ZrS4", "film": "HgCdTe2", "fit": 1}, "method": "One abrupt interface between two stoichiometric slabs in vacuum, at 0 K, with the film strained to the substrate. Indices are on the axes of each space group's standard setting. Each crystal was relaxed beforehand in r²SCAN+rVV10 in VASP. The learned potential PET-MAD ranked its faces and endings, and with D3 chose the arrangement, and but for magnetic metals and some other magnets set the film's thinning and inner displacements and each slab's far face, which DFT holds as they are. r²SCAN+rVV10 in our DFT code (PAW, 480 eV, dipole correction) relaxed up to 6 Å on each side of the interface, and the same atoms of each slab alone, for up to three pairs of endings. The values are those of the pair with the highest work of separation less the cost of its two cuts, which is the potential's less what the bare slabs gain in DFT. Band edges are those of the unstrained bulk crystals in HSE06, plus any spin–orbit shift from r²SCAN in VASP, lined up by the atoms' potentials in each slab's middle, and followed to the interface along any field there.", "check_against_measurements": {"summary": "The valence offsets were compared with published measurements on 103 pairs, whatever face was measured, and the conduction offsets on 40, many of them derived from measured gaps. They were 0.91 and 0.93 eV off (root mean square). Half of the valence offsets were within 0.38 eV, but 19 missed by over 1 eV, and the worst by 3.9 eV. Sorted afterwards, those with a face that is said to be made neutral by a partly filled plane, or with a warning of a field, did no better than predicting no change, and those with a gap of over 6 eV were about 1.2 eV off. The work and the dipole are unchecked. About a fifth of the library was added after this comparison: most of its magnets, ordered alloys and semimetals, every crystal of over 24 atoms, and those with Pr, Nd or a noble gas.", "properties": {"valence offset": {"bar": "missed, with a mean error in a change of 0.92 eV, against a bar of 0.35 and 1.76 for predicting no change", "least_change_taken_as_resolved": "0.95 eV"}, "conduction offset": {"bar": "missed, with a mean error in a change of 0.70 eV, against a bar of 0.35 and 1.42 for predicting no change", "least_change_taken_as_resolved": "0.95 eV"}}}, "known_limit": "Our DFT code often warns that a k-mesh, which is shifted off Γ, lacks the crystal's symmetry. For 107 bulk crystals with that warning, the HSE06 gaps were within 0.1 eV of VASP's. Its effect on the slabs is untested.", "warnings": ["Spin–orbit coupling may close or invert HgCdTe₂'s gap, which these edges don't allow for, so they may be out by a few tenths of an eV.", "Under this face, HgCdTe₂'s ordered cell has planes with unlike shares of Hg and Cd, where a random alloy's are alike. So its bare levels and the values belong to this ordering and ending, and needn't be the alloy's.", "HgCdTe₂ is a small ordered cell, which stands for a crystal whose mixed atoms are usually disordered. Its gap and band edges may differ from a random one's by a few tenths of an eV.", "Nothing tests how far the two crystals would react in time, or whether this interface could be grown. Other faces, endings or oxygen contents can give very different values."], "substrate": {"formula": "Ba2ZrS4", "space_group": "I4/mmm", "lattice_lengths_A": [4.958, 4.958, 15.764], "face": "(001)", "cells_in_the_ending": 1, "outer_planes_before_relaxing": "S, Ba at 0.3 Å, ZrS₂ at 2.6 Å", "on_the_relaxed_bare_face": "each element's outermost atom lies at a depth of 0.0 Å for S, 0.4 Å for Ba and 2.5 Å for Zr", "hse06_gap_eV": 1.36, "r2scan_rvv10_gap_without_spin_orbit_coupling_eV": 0.9, "spin_orbit_coupling_included": true, "bare_ionisation_energy_eV": 4.93, "bare_electron_affinity_eV": 3.57}, "film": {"formula": "HgCdTe2", "space_group": "P-4m2", "lattice_lengths_A": [4.609, 4.609, 6.555], "face": "(100)", "cells_in_the_ending": 1, "outer_planes_before_relaxing": "CdTe, HgTe at 2.3 Å", "on_the_relaxed_bare_face": "each element's outermost atom lies at a depth of 0.0 Å for Te, 0.9 Å for Cd and 2.4 Å for Hg", "note": "The lattice lengths are the unstrained crystal's, and the bare levels the strained film's.", "hse06_gap_eV": 0.43, "r2scan_rvv10_gap_without_spin_orbit_coupling_eV": 0.29, "spin_orbit_coupling_included": true, "bare_ionisation_energy_eV": 5.07, "bare_electron_affinity_eV": 4.64}, "fit": "5 cells of HgCdTe₂(100) on 6 of Ba₂ZrS₄(001), with [02-1] along [2-10], in 147.5 Å² and 226 atoms; the film is strained by +1.5% and −3.8% in the plane and +0.6% along its normal", "values": {"valence_offset_eV": 1.01, "conduction_offset_eV": 0.08, "work_of_separation_J_per_m2": 0.32, "shortest_distance_across_A": 2.59, "interface_dipole_eV": 1.15, "alignment": "between types I and II, as the two conduction edges are nearly level"}, "standard_errors": {}, "definitions": {"valence_offset_eV": "The film's valence edge less the substrate's.", "conduction_offset_eV": "The film's conduction edge less the substrate's.", "work_of_separation_J_per_m2": "The energy to part the interface into two relaxed slabs, with the film still strained.", "shortest_distance_across_A": "The shortest distance between an atom of the substrate and one of the film.", "interface_dipole_eV": "How far joining raises the film's levels against the substrate's, from where a common vacuum level puts them."}, "search": ["the learned potential PET-MAD, with D3's dispersion, relaxed 32 placings of 2 pairs of endings, and has a work of separation of 0.35 J/m² for this one", "Ba₂ZrS₄ ends, before relaxing and in one cell of its face, in S, Ba at 0.3 Å, ZrS₂ at 2.6 Å", "HgCdTe₂ ends, before relaxing and in one cell of its face, in CdTe, HgTe at 2.3 Å", "HgCdTe₂'s indices are on its ordered cell's axes, and its (100) is the (110) face of its parent zincblende"], "other_endings": ["in the same DFT with HgCdTe₂ ending in HgTe, CdTe at 2.3 Å, which ranks 0.06 J/m² behind: valence offset +0.61 eV, conduction offset −0.32 eV, dipole +0.88 eV and work of separation 0.26 J/m², with a bare ionisation energy of 5.20 eV for HgCdTe₂ and Hg–S nearest across (its joined cell's furthest atom, of Hg, moved 0.89 Å)"], "bonding": "shortest distance across 2.59 Å (Cd–S, the film's atom first); contacts within 1.17 times their covalent radii and 0.7 Å of both atoms' shortest: Cd–S 2.7 per nm² at 2.59–2.83 Å, Te–Ba 4.7 per nm² at 3.31–4.03 Å, Cd–Ba 0.7 per nm² at 3.93 Å", "structure": {"cell_A": [[4.958, 9.917, 0.0], [-9.917, 9.917, 0.0], [0.0, 0.0, 57.6]], "symbols": "S Ba Zr S S Ba S S Ba Zr S S Ba S S Ba Zr S S Ba S S Ba Zr S S Ba S S Ba Zr S S Ba S S Ba Zr S S Ba S S Ba Zr S S Ba S S Ba Zr S S Ba S S Ba Zr S S Ba S S Ba Zr S S Ba S S Ba Zr S S Ba S S Ba Zr S S Ba S S Ba Zr S S Ba S S Ba Zr S S Ba S S Ba Zr S S Ba S S Ba Zr S S Ba S S Ba Zr S S Ba S S Ba Zr S S Ba S Hg Te Cd Te Hg Te Cd Te Hg Te Cd Te Hg Te Cd Te Hg Te Cd Te Hg Te Cd Te Hg Te Cd Te Hg Te Cd Te Hg Te Cd Te Hg Te Cd Te Hg Te Cd Te Hg Te Cd Te Hg Te Cd Te Hg Te Cd Te Hg Te Cd Te Hg Te Cd Te Hg Te Cd Te Hg Te Cd Te Hg Te Cd Te Hg Te Cd Te Hg Te Cd Te Hg Te Cd Te Hg Te Cd Te Hg Te Cd Te Hg Te Cd Te", "substrate_atoms": 126, "positions_from_the_learned_potential_A": [[-0.01, 9.91, 6.52], [-2.47, 7.44, 6.95], [0.0, 9.91, 9.06], [-2.48, 9.91, 9.09], [0.01, 7.44, 9.09], [-2.48, 7.44, 11.33], [-4.96, 4.96, 11.67], [-2.48, 7.44, 14.39], [-4.96, 4.96, 14.74], [-2.48, 7.44, 16.97], [-0.0, 7.44, 16.97], [-2.48, 9.92, 16.97], [-0.0, 9.92, 19.21], [-2.48, 7.44, 19.55], [-0.0, 9.92, 22.28], [-2.48, 7.44, 22.62], [-4.91, 4.97, 24.85], [-2.45, 4.82, 24.9], [-4.86, 7.46, 24.96], [-2.34, 7.41, 27.06], [-4.83, 5.1, 27.57], [-0.01, 14.87, 6.52], [-2.47, 12.39, 6.95], [-4.96, 4.96, 9.06], [-2.48, 14.87, 9.09], [0.01, 12.39, 9.09], [-2.48, 12.4, 11.33], [-4.96, 9.92, 11.67], [-2.48, 12.4, 14.39], [-4.96, 9.92, 14.74], [-2.48, 12.4, 16.97], [-0.0, 12.4, 16.97], [-2.48, 14.88, 16.97], [-0.0, 14.88, 19.21], [-2.48, 12.4, 19.55], [-0.0, 14.88, 22.28], [-2.48, 12.4, 22.62], [-5.04, 9.97, 24.86], [-2.54, 9.94, 25.03], [-4.94, 12.4, 24.69], [-2.51, 12.41, 27.07], [-5.52, 10.38, 27.39], [-4.96, 9.91, 6.52], [-7.43, 7.44, 6.95], [-4.96, 9.91, 9.06], [-7.44, 9.91, 9.09], [-4.95, 7.44, 9.09], [-2.48, 17.35, 11.33], [-4.96, 14.88, 11.67], [-2.48, 17.35, 14.39], [-4.96, 14.88, 14.74], [-2.48, 17.35, 16.97], [-4.96, 7.44, 16.97], [-7.44, 9.92, 16.97], [-4.96, 9.92, 19.21], [-7.44, 7.44, 19.55], [-4.96, 9.92, 22.28], [-7.44, 7.44, 22.62], [-4.92, 14.86, 24.86], [-2.41, 14.9, 24.8], [-4.99, 17.35, 24.82], [-2.5, 17.32, 26.92], [-4.63, 14.69, 27.32], [-4.96, 14.87, 6.52], [-7.43, 12.39, 6.95], [-4.96, 14.87, 9.06], [-7.44, 14.87, 9.09], [-4.95, 12.39, 9.09], [-7.44, 12.4, 11.33], [-9.92, 9.92, 11.67], [-7.44, 12.4, 14.39], [-9.92, 9.92, 14.74], [-7.44, 12.4, 16.97], [-4.96, 12.4, 16.97], [2.48, 4.96, 16.97], [-4.96, 14.88, 19.21], [-7.44, 12.4, 19.55], [-4.96, 14.88, 22.28], [-7.44, 12.4, 22.62], [4.94, 9.91, 24.83], [-7.5, 9.81, 24.73], [0.11, 2.47, 25.16], [-7.39, 12.92, 27.37], [4.7, 9.7, 27.56], [4.95, 9.91, 6.52], [2.49, 7.44, 6.95], [-9.91, 9.91, 9.06], [2.48, 9.91, 9.09], [-4.95, 17.35, 9.09], [2.48, 7.44, 11.33], [0.0, 4.96, 11.67], [2.48, 7.44, 14.39], [0.0, 4.96, 14.74], [2.48, 7.44, 16.97], [-4.96, 17.35, 16.97], [2.48, 9.92, 16.97], [4.96, 9.92, 19.21], [2.48, 7.44, 19.55], [4.96, 9.92, 22.28], [2.48, 7.44, 22.62], [0.01, 4.98, 24.84], [-7.41, 14.87, 24.87], [-0.05, 7.43, 24.58], [2.42, 7.51, 26.86], [0.09, 5.45, 27.35], [-0.01, 4.95, 6.52], [-2.47, 2.48, 6.95], [0.0, 4.96, 9.06], [-2.48, 4.96, 9.09], [0.01, 2.48, 9.09], [2.48, 12.4, 11.33], [0.0, 9.92, 11.67], [2.48, 12.4, 14.39], [0.0, 9.92, 14.74], [2.48, 12.4, 16.97], [-0.0, 2.48, 16.97], [-2.48, 4.96, 16.97], [-0.0, 4.96, 19.21], [-2.48, 2.48, 19.55], [-0.0, 4.96, 22.28], [-2.48, 2.48, 22.62], [-0.04, 9.89, 24.86], [2.47, 9.98, 24.72], [-0.05, 12.4, 24.99], [2.41, 12.08, 27.13], [0.13, 9.56, 27.3], [-1.78, 15.81, 50.23], [3.81, 9.58, 51.08], [-5.52, 18.28, 48.62], [-7.72, 7.79, 48.49], [-2.01, 16.22, 46.22], [3.73, 9.71, 46.22], [-5.49, 18.19, 43.9], [-7.7, 7.73, 43.9], [-2.01, 16.22, 41.58], [3.73, 9.71, 41.58], [-5.49, 18.19, 39.26], [-7.7, 7.73, 39.26], [-2.01, 16.22, 36.94], [3.73, 9.71, 36.94], [-5.49, 18.19, 34.62], [-7.7, 7.73, 34.62], [-1.9, 16.06, 32.48], [3.71, 9.61, 32.25], [-5.3, 18.38, 29.83], [-2.67, 17.54, 30.22], [0.2, 1.93, 50.23], [-4.12, 5.61, 51.08], [-3.54, 4.39, 48.62], [-0.78, 3.83, 48.49], [-0.02, 2.34, 46.22], [-4.21, 5.74, 46.22], [-3.51, 4.31, 43.9], [-0.76, 3.77, 43.9], [-0.02, 2.34, 41.58], [-4.21, 5.74, 41.58], [-3.51, 4.31, 39.26], [-0.76, 3.77, 39.26], [-0.02, 2.34, 36.94], [-4.21, 5.74, 36.94], [-3.51, 4.31, 34.62], [-0.76, 3.77, 34.62], [-0.11, 2.26, 32.33], [-4.14, 5.75, 32.3], [-3.79, 4.48, 29.85], [-1.01, 3.53, 30.01], [-2.77, 7.88, 50.23], [-7.1, 11.56, 51.08], [-6.51, 10.34, 48.62], [-3.75, 9.78, 48.49], [-3.0, 8.29, 46.22], [-7.18, 11.69, 46.22], [-6.48, 10.26, 43.9], [-3.73, 9.72, 43.9], [-3.0, 8.29, 41.58], [-7.18, 11.69, 41.58], [-6.48, 10.26, 39.26], [-3.73, 9.72, 39.26], [-3.0, 8.29, 36.94], [-7.18, 11.69, 36.94], [-6.48, 10.26, 34.62], [-3.73, 9.72, 34.62], [-2.84, 8.26, 32.43], [-7.18, 11.59, 32.09], [-6.05, 9.88, 29.96], [-3.31, 9.47, 29.95], [-5.75, 13.83, 50.23], [-0.16, 7.59, 51.08], [0.43, 6.38, 48.62], [-6.73, 15.73, 48.49], [-5.97, 14.24, 46.22], [-0.24, 7.72, 46.22], [0.46, 6.29, 43.9], [-6.71, 15.67, 43.9], [-5.97, 14.24, 41.58], [-0.24, 7.72, 41.58], [0.46, 6.29, 39.26], [-6.71, 15.67, 39.26], [-5.97, 14.24, 36.94], [-0.24, 7.72, 36.94], [0.46, 6.29, 34.62], [-6.71, 15.67, 34.62], [-6.37, 14.26, 32.23], [-0.13, 7.66, 32.23], [0.45, 5.86, 30.08], [-6.71, 15.76, 29.89], [1.19, 9.86, 50.23], [-3.13, 13.54, 51.08], [-2.55, 12.33, 48.62], [0.22, 11.76, 48.49], [0.97, 10.27, 46.22], [-3.21, 13.67, 46.22], [-2.52, 12.24, 43.9], [0.23, 11.7, 43.9], [0.97, 10.27, 41.58], [-3.21, 13.67, 41.58], [-2.52, 12.24, 39.26], [0.23, 11.7, 39.26], [0.97, 10.27, 36.94], [-3.21, 13.67, 36.94], [-2.52, 12.24, 34.62], [0.23, 11.7, 34.62], [1.0, 10.3, 32.25], [-3.48, 13.76, 32.48], [-2.34, 11.84, 30.96], [0.21, 11.77, 29.98]], "relaxed_positions_A": [[-0.01, 9.91, 6.52], [-2.47, 7.44, 6.95], [0.0, 9.91, 9.06], [-2.48, 9.91, 9.09], [0.01, 7.44, 9.09], [-2.48, 7.44, 11.33], [-4.96, 4.96, 11.67], [-2.48, 7.44, 14.39], [-4.96, 4.96, 14.74], [-2.48, 7.44, 16.97], [0.0, 7.44, 16.97], [-2.48, 9.92, 16.97], [0.0, 9.92, 19.21], [-2.48, 7.44, 19.55], [0.0, 9.92, 22.28], [-2.48, 7.44, 22.62], [-4.91, 4.96, 24.85], [-2.45, 4.82, 24.89], [-4.87, 7.46, 24.96], [-2.36, 7.4, 27.06], [-4.79, 5.11, 27.57], [-0.01, 14.87, 6.52], [-2.47, 12.39, 6.95], [-4.96, 4.96, 9.06], [-2.48, 14.87, 9.09], [0.01, 12.39, 9.09], [-2.48, 12.4, 11.33], [-4.96, 9.92, 11.67], [-2.48, 12.4, 14.39], [-4.96, 9.92, 14.74], [-2.48, 12.4, 16.97], [0.0, 12.4, 16.97], [-2.48, 14.88, 16.97], [0.0, 14.88, 19.21], [-2.48, 12.4, 19.55], [0.0, 14.88, 22.28], [-2.48, 12.4, 22.62], [-5.05, 9.97, 24.88], [-2.54, 9.94, 25.03], [-4.95, 12.4, 24.71], [-2.52, 12.39, 27.12], [-5.53, 10.35, 27.4], [-4.96, 9.91, 6.52], [-7.43, 7.44, 6.95], [-4.96, 9.91, 9.06], [-7.44, 9.91, 9.09], [-4.95, 7.44, 9.09], [-2.48, 17.35, 11.33], [-4.96, 14.88, 11.67], [-2.48, 17.35, 14.39], [-4.96, 14.88, 14.74], [-2.48, 17.35, 16.97], [-4.96, 7.44, 16.97], [-7.44, 9.92, 16.97], [-4.96, 9.92, 19.21], [-7.44, 7.44, 19.55], [-4.96, 9.92, 22.28], [-7.44, 7.44, 22.62], [-4.92, 14.86, 24.87], [-2.41, 14.9, 24.81], [-4.99, 17.35, 24.84], [-2.5, 17.32, 26.95], [-4.64, 14.69, 27.32], [-4.96, 14.87, 6.52], [-7.43, 12.39, 6.95], [-4.96, 14.87, 9.06], [-7.44, 14.87, 9.09], [-4.95, 12.39, 9.09], [-7.44, 12.4, 11.33], [-9.92, 9.92, 11.67], [-7.44, 12.4, 14.39], [-9.92, 9.92, 14.74], [-7.44, 12.4, 16.97], [-4.96, 12.4, 16.97], [2.48, 4.96, 16.97], [-4.96, 14.88, 19.21], [-7.44, 12.4, 19.55], [-4.96, 14.88, 22.28], [-7.44, 12.4, 22.62], [4.94, 9.91, 24.83], [-7.5, 9.8, 24.73], [0.11, 2.47, 25.16], [-7.42, 12.92, 27.41], [4.72, 9.71, 27.57], [4.95, 9.91, 6.52], [2.49, 7.44, 6.95], [-9.91, 9.91, 9.06], [2.48, 9.91, 9.09], [-4.95, 17.35, 9.09], [2.48, 7.44, 11.33], [0.0, 4.96, 11.67], [2.48, 7.44, 14.39], [0.0, 4.96, 14.74], [2.48, 7.44, 16.97], [-4.96, 17.35, 16.97], [2.48, 9.92, 16.97], [4.96, 9.92, 19.21], [2.48, 7.44, 19.55], [4.96, 9.92, 22.28], [2.48, 7.44, 22.62], [0.01, 4.98, 24.85], [-7.41, 14.87, 24.87], [-0.06, 7.43, 24.58], [2.42, 7.51, 26.89], [0.08, 5.46, 27.35], [-0.01, 4.95, 6.52], [-2.47, 2.48, 6.95], [0.0, 4.96, 9.06], [-2.48, 4.96, 9.09], [0.01, 2.48, 9.09], [2.48, 12.4, 11.33], [0.0, 9.92, 11.67], [2.48, 12.4, 14.39], [0.0, 9.92, 14.74], [2.48, 12.4, 16.97], [0.0, 2.48, 16.97], [-2.48, 4.96, 16.97], [0.0, 4.96, 19.21], [-2.48, 2.48, 19.55], [0.0, 4.96, 22.28], [-2.48, 2.48, 22.62], [-0.05, 9.89, 24.87], [2.47, 9.97, 24.74], [-0.06, 12.4, 24.99], [2.4, 12.1, 27.13], [0.13, 9.57, 27.31], [-1.78, 15.82, 50.25], [3.81, 9.59, 51.1], [-5.52, 18.29, 48.64], [-7.72, 7.8, 48.51], [-2.0, 16.23, 46.24], [3.73, 9.72, 46.24], [-5.49, 18.2, 43.92], [-7.7, 7.74, 43.92], [-2.0, 16.23, 41.6], [3.73, 9.72, 41.6], [-5.49, 18.2, 39.28], [-7.7, 7.74, 39.28], [-2.0, 16.23, 36.96], [3.73, 9.72, 36.96], [-5.49, 18.2, 34.64], [-7.7, 7.74, 34.64], [-1.89, 16.05, 32.52], [3.71, 9.61, 32.27], [-5.28, 18.38, 29.85], [-2.66, 17.52, 30.25], [0.2, 1.94, 50.25], [-4.12, 5.62, 51.1], [-3.53, 4.4, 48.64], [-0.77, 3.84, 48.51], [-0.02, 2.35, 46.24], [-4.2, 5.75, 46.24], [-3.5, 4.32, 43.92], [-0.76, 3.78, 43.92], [-0.02, 2.35, 41.6], [-4.2, 5.75, 41.6], [-3.5, 4.32, 39.28], [-0.76, 3.78, 39.28], [-0.02, 2.35, 36.96], [-4.2, 5.75, 36.96], [-3.5, 4.32, 34.64], [-0.76, 3.78, 34.64], [-0.14, 2.26, 32.36], [-4.13, 5.78, 32.33], [-3.76, 4.49, 29.88], [-0.97, 3.52, 30.02], [-2.77, 7.89, 50.25], [-7.1, 11.57, 51.1], [-6.51, 10.35, 48.64], [-3.75, 9.79, 48.51], [-2.99, 8.3, 46.24], [-7.18, 11.7, 46.24], [-6.48, 10.27, 43.92], [-3.73, 9.73, 43.92], [-2.99, 8.3, 41.6], [-7.18, 11.7, 41.6], [-6.48, 10.27, 39.28], [-3.73, 9.73, 39.28], [-2.99, 8.3, 36.96], [-7.18, 11.7, 36.96], [-6.48, 10.27, 34.64], [-3.73, 9.73, 34.64], [-2.83, 8.28, 32.46], [-7.19, 11.58, 32.1], [-6.04, 9.86, 29.99], [-3.3, 9.47, 29.96], [-5.75, 13.84, 50.25], [-0.15, 7.6, 51.1], [0.43, 6.39, 48.64], [-6.72, 15.74, 48.51], [-5.97, 14.25, 46.24], [-0.24, 7.73, 46.24], [0.46, 6.3, 43.92], [-6.71, 15.68, 43.92], [-5.97, 14.25, 41.6], [-0.24, 7.73, 41.6], [0.46, 6.3, 39.28], [-6.71, 15.68, 39.28], [-5.97, 14.25, 36.96], [-0.24, 7.73, 36.96], [0.46, 6.3, 34.64], [-6.71, 15.68, 34.64], [-6.4, 14.24, 32.26], [-0.12, 7.67, 32.25], [0.47, 5.86, 30.12], [-6.69, 15.77, 29.92], [1.2, 9.87, 50.25], [-3.13, 13.55, 51.1], [-2.54, 12.34, 48.64], [0.22, 11.77, 48.51], [0.97, 10.28, 46.24], [-3.21, 13.68, 46.24], [-2.51, 12.25, 43.92], [0.24, 11.71, 43.92], [0.97, 10.28, 41.6], [-3.21, 13.68, 41.6], [-2.51, 12.25, 39.28], [0.24, 11.71, 39.28], [0.97, 10.28, 36.96], [-3.21, 13.68, 36.96], [-2.51, 12.25, 34.64], [0.24, 11.71, 34.64], [1.0, 10.32, 32.28], [-3.48, 13.75, 32.48], [-2.33, 11.82, 31.0], [0.22, 11.8, 30.02]], "largest_force_eV_per_A": 0.044}, "run_times": ["structure search with the learned potential PET-MAD and D3 (226 atoms): 280 s on 16 vCPUs (Intel Xeon).", "r²SCAN+rVV10 potentials and edges of a bulk crystal in our DFT code, 2 runs (4 to 7 atoms): 4 to 7 s each on 16 vCPUs (AMD EPYC).", "HSE06 band edges of a bulk crystal in our DFT code, 2 runs (4 to 7 atoms): 8 to 10 s each on 16 vCPUs (AMD EPYC).", "r²SCAN+rVV10 relaxation of a slab in our DFT code, 5 runs (100 to 226 atoms): 65 to 1,610 s each on 16 vCPUs (AMD EPYC, Intel Xeon).", "r²SCAN+rVV10 single point of a slab in our DFT code, 5 runs (100 to 226 atoms): 60 to 749 s each on 16 vCPUs (AMD EPYC)."]}